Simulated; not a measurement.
{"material": "amorphous As₄₉Ga₉Se₃₁.₉Te₁₀.₁", "family": "chalcogenide glasses", "design": {"Ge": 0, "As": 49, "Sb": 0, "Si": 0, "Ga": 9, "chalcogens": {"Se": 76, "Te": 24}}, "nominal_atomic_percent": {"As": 49, "Ga": 9, "Se": 31.92, "Te": 10.08}, "method": "One small cell of this glass, which a learned potential quenched from the melt. r²SCAN-D3 in the DFT code relaxed the atoms without spin, in a cell whose volume the potential had set, and HSE06 was run on the result. A gap lies between a cell's highest filled and lowest empty levels at Γ. The gap without tail states leaves about four orbitals per hundred atoms out of each band. The formation energy is from the elements' crystals, with no correction. The quench is many orders of magnitude faster than any real melt's, and the glass has no hydrogen or pores, so a deposited film may be denser or lighter. This composition may crystallise or unmix when it is really melted. In tests r²SCAN-D3 lowered the potential's resting cells by 20 to 75 meV/atom, so the potential's structures are approximate.", "check_against_measurements": "None of these values has been checked against measurements.", "atoms_in_the_cell": {"As": 39, "Ga": 7, "Se": 25, "Te": 8}, "shows_crystalline_order": false, "formation_energy_ev_per_atom": -0.057, "r2scan_gap_ev": 0.626, "r2scan_gap_without_tail_states_ev": 1.253, "hse06_gap_ev": 0.996, "hse06_gap_without_tail_states_ev": 1.675, "relaxation": {"converged": true, "steps": 32, "energy_change_ev": -2.886, "largest_force_left_ev_per_angstrom": 0.052}, "structure_from_the_learned_potential": {"cubic_cell_side_angstrom": 13.169, "positions_angstrom": {"As": [[1.42, 0.305, 3.237], [0.826, 9.399, 3.095], [3.419, 2.876, 11.624], [4.188, 12.177, 7.926], [5.336, 5.984, 1.835], [6.77, 4.117, 1.02], [12.66, 1.146, 6.553], [9.284, 8.78, 9.733], [12.71, 12.801, 1.711], [10.644, 9.091, 6.21], [10.11, 6.755, 6.932], [11.341, 2.087, 1.823], [10.487, 1.633, 11.326], [0.665, 7.764, 6.387], [10.289, 10.527, 8.278], [5.791, 2.532, 2.709], [2.743, 10.892, 6.292], [5.329, 2.059, 10.132], [9.058, 1.035, 6.935], [4.107, 7.784, 7.02], [8.254, 9.337, 5.578], [4.303, 4.396, 3.439], [2.51, 6.575, 5.245], [9.345, 1.493, 0.406], [4.285, 9.288, 1.727], [2.141, 9.061, 7.88], [9.69, 0.899, 4.545], [0.842, 0.53, 12.973], [6.28, 12.716, 5.488], [1.367, 3.885, 1.52], [2.757, 1.07, 1.314], [6.02, 5.094, 5.096], [11.747, 8.234, 3.767], [6.725, 1.765, 6.528], [7.144, 6.572, 3.421], [2.194, 4.534, 6.622], [12.915, 2.749, 0.045], [0.401, 5.782, 7.899], [7.365, 3.097, 4.524]], "Ga": [[9.001, 11.537, 11.772], [9.964, 7.784, 0.067], [1.78, 0.848, 9.184], [3.676, 6.096, 9.775], [5.091, 12.292, 12.04], [6.557, 8.891, 12.768], [13.039, 5.944, 1.704]], "Se": [[7.872, 6.985, 12.345], [4.202, 8.536, 12.657], [5.091, 7.985, 9.355], [10.624, 9.668, 11.608], [11.518, 12.624, 5.188], [4.196, 4.57, 7.938], [6.23, 1.236, 12.172], [9.189, 0.066, 10.09], [1.688, 7.527, 1.909], [3.172, 1.036, 7.22], [1.511, 3.011, 10.182], [6.785, 10.689, 11.133], [8.61, 4.946, 2.342], [9.332, 12.32, 0.816], [11.863, 5.856, 3.807], [12.808, 13.093, 8.612], [7.972, 12.536, 3.799], [10.837, 7.001, 9.22], [7.792, 7.469, 7.054], [11.657, 6.122, 12.937], [1.347, 6.781, 9.844], [6.665, 9.786, 1.828], [4.581, 9.576, 5.455], [4.054, 5.132, 11.957], [0.228, 10.468, 1.054]], "Te": [[7.847, 11.241, 7.375], [10.79, 2.997, 7.119], [7.04, 4.009, 9.498], [0.608, 2.758, 3.779], [4.318, 12.027, 1.389], [9.727, 9.049, 2.336], [2.996, 11.919, 10.377], [9.249, 3.985, 11.136]]}}, "structure_relaxed_by_dft": {"cubic_cell_side_angstrom": 13.169, "positions_angstrom": {"As": [[2.002, 0.815, 3.219], [0.455, 9.304, 3.399], [3.776, 2.845, 11.338], [3.68, 11.631, 7.855], [5.686, 6.146, 2.639], [6.553, 4.268, 1.197], [13.021, 1.083, 6.372], [9.051, 8.8, 9.63], [13.15, 0.037, 1.941], [9.817, 9.415, 5.937], [9.86, 7.016, 6.698], [11.546, 2.132, 1.87], [10.542, 1.844, 11.366], [0.201, 7.444, 6.495], [9.551, 10.698, 8.055], [5.563, 2.599, 2.89], [1.399, 11.213, 6.917], [5.635, 1.939, 9.846], [9.376, 0.674, 6.671], [3.193, 8.32, 7.333], [7.344, 9.01, 5.654], [4.982, 4.508, 4.421], [2.462, 6.67, 5.61], [9.561, 1.524, 0.493], [3.994, 9.757, 1.692], [0.998, 9.098, 8.197], [9.9, 0.575, 4.268], [0.933, 0.529, 12.904], [6.478, 12.474, 5.411], [1.46, 4.138, 1.096], [2.973, 1.268, 0.974], [7.29, 4.532, 5.405], [11.401, 8.093, 3.833], [7.061, 1.501, 6.351], [7.972, 6.216, 3.666], [2.091, 4.517, 6.777], [12.957, 2.758, 13.093], [0.27, 5.521, 8.181], [7.682, 2.464, 4.126]], "Ga": [[9.108, 11.658, 11.794], [9.916, 7.807, 13.045], [2.146, 0.838, 9.167], [3.709, 6.013, 9.704], [5.362, 12.527, 11.939], [6.39, 8.918, 12.899], [12.962, 6.016, 1.397]], "Se": [[7.724, 7.063, 12.334], [3.988, 8.783, 12.697], [4.727, 8.182, 9.133], [10.532, 9.694, 11.36], [12.019, 12.547, 5.003], [4.188, 4.524, 7.877], [6.475, 1.461, 12.042], [9.392, 0.171, 10.11], [1.5, 7.641, 2.1], [3.507, 0.775, 7.167], [1.6, 2.908, 10.105], [6.882, 10.755, 11.287], [8.821, 4.685, 1.989], [9.719, 12.323, 0.807], [11.683, 5.781, 3.42], [0.072, 12.756, 8.392], [8.245, 12.007, 3.883], [10.742, 7.255, 8.905], [7.471, 7.192, 7.219], [11.655, 6.25, 12.589], [1.364, 6.448, 10.045], [6.394, 9.632, 2.046], [3.925, 9.836, 5.702], [4.395, 5.099, 11.794], [0.084, 10.8, 1.506]], "Te": [[6.931, 10.892, 7.557], [11.013, 2.676, 6.999], [7.395, 3.799, 9.198], [1.287, 3.284, 3.567], [4.678, 12.397, 1.336], [9.788, 9.162, 2.079], [3.079, 12.024, 10.668], [9.068, 4.096, 11.299]]}}, "run_times": ["a learned potential's quench at 0.5 K/ps in LAMMPS, 4 melts to a run, 4 runs (400 atoms): 6,411 to 8,800 s each on 4 vCPUs (AMD EPYC).", "a learned potential's quench of 6 small cells in LAMMPS (79 atoms): 383 s on 4 vCPUs (AMD EPYC).", "r²SCAN-D3 relaxation, 6 runs (79 to 82 atoms): 148 to 350 s each on 16 vCPUs (AMD EPYC, Intel Xeon).", "r²SCAN-D3 single point, 6 runs (79 to 82 atoms): 12 to 20 s each on 16 vCPUs (AMD EPYC, Intel Xeon).", "HSE06 single point, 6 runs (79 to 82 atoms): 52 to 94 s each on 16 vCPUs (AMD EPYC, Intel Xeon)."]}